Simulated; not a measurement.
{"material": "amorphous La₅₀Si₅₀ oxide", "family": "silicate, aluminate and oxynitride glasses", "design": {"Al": 0, "Mg": 0, "Sr": 0, "La": 50, "Y": 0, "Sc": 0, "Ta": 0, "Ti": 0, "nitrogen": 0}, "nominal_atomic_percent": {"La": 18.18, "Si": 18.18, "O": 63.64}, "method": "One small cell of this glass, which a learned potential quenched from the melt. r²SCAN in the DFT code relaxed the atoms without spin, in a cell whose volume the potential had set, and HSE06 was run on the result. A gap lies between a cell's highest filled and lowest empty levels at Γ, so tail and defect states count. The formation energy is from the elements' crystals and O₂ and N₂ molecules, with no correction. The quench is many orders of magnitude faster than any real melt's, and the glass has no hydrogen or pores, so a deposited film may be denser or lighter. This composition may crystallise or unmix when it is really melted.", "check_against_measurements": "None of these values has been checked against measurements.", "atoms_in_the_cell": {"La": 14, "O": 49, "Si": 14}, "shows_crystalline_order": false, "formation_energy_ev_per_atom": -3.381, "r2scan_gap_ev": 4.527, "hse06_gap_ev": 5.759, "relaxation": {"converged": true, "steps": 5, "energy_change_ev": -0.092, "largest_force_left_ev_per_angstrom": 0.047}, "structure_from_the_learned_potential": {"cubic_cell_side_angstrom": 10.44, "positions_angstrom": {"La": [[2.083, 0.542, 5.204], [2.118, 7.131, 6.155], [0.555, 1.882, 1.098], [6.153, 5.001, 6.412], [10.081, 0.093, 8.244], [5.365, 8.844, 4.76], [2.622, 7.826, 2.386], [4.842, 3.172, 9.887], [7.196, 6.251, 10.113], [7.38, 9.894, 1.477], [7.185, 3.356, 3.186], [9.15, 7.311, 3.972], [6.213, 10.212, 8.144], [10.007, 4.266, 8.077]], "O": [[5.381, 2.806, 7.584], [5.729, 2.899, 5.026], [6.951, 7.76, 2.85], [7.958, 0.955, 7.115], [0.414, 0.926, 3.278], [0.291, 8.151, 2.071], [0.365, 4.837, 10.154], [4.321, 0.772, 9.338], [2.93, 8.819, 4.693], [5.57, 8.076, 9.403], [6.753, 5.503, 4.136], [10.285, 10.058, 5.44], [1.568, 4.703, 7.028], [9.819, 10.097, 0.39], [8.447, 2.091, 1.505], [7.298, 3.714, 10.064], [3.707, 5.154, 5.728], [4.734, 7.657, 6.9], [2.81, 9.135, 10.302], [2.475, 6.185, 0.909], [2.669, 3.586, 0.111], [3.212, 2.568, 6.19], [9.483, 2.242, 9.553], [8.584, 9.807, 3.42], [4.888, 0.511, 6.182], [1.289, 6.314, 3.938], [7.112, 1.009, 9.974], [1.56, 3.771, 4.596], [1.605, 0.906, 9.609], [1.179, 4.209, 2.107], [10.268, 2.106, 6.83], [9.971, 7.163, 6.343], [5.218, 10.091, 2.545], [5.213, 5.612, 8.683], [6.179, 5.424, 1.642], [8.176, 3.616, 6.442], [1.702, 9.086, 7.769], [8.43, 8.744, 8.108], [2.989, 7.075, 8.721], [0.545, 7.928, 9.816], [3.148, 0.823, 1.26], [8.565, 7.865, 0.635], [8.692, 1.698, 4.65], [3.564, 1.329, 3.732], [4.6, 6.954, 3.368], [9.571, 4.88, 3.641], [5.386, 2.221, 1.847], [7.467, 7.729, 5.824], [8.113, 6.1, 7.885]], "Si": [[1.716, 4.814, 0.611], [3.007, 0.34, 10.128], [2.539, 4.06, 5.898], [10.067, 8.5, 0.635], [8.059, 2.299, 10.348], [8.72, 2.105, 6.272], [4.639, 7.132, 8.446], [4.371, 1.064, 2.387], [6.057, 6.39, 2.941], [4.863, 2.157, 6.179], [1.986, 8.297, 9.152], [8.527, 7.494, 7.066], [0.747, 4.797, 3.589], [9.606, 0.371, 4.168]]}}, "structure_relaxed_by_dft": {"cubic_cell_side_angstrom": 10.44, "positions_angstrom": {"La": [[2.041, 0.574, 5.182], [2.142, 7.12, 6.153], [0.56, 1.88, 1.105], [6.161, 4.972, 6.449], [10.057, 0.086, 8.231], [5.371, 8.83, 4.757], [2.634, 7.847, 2.381], [4.833, 3.174, 9.913], [7.222, 6.227, 10.134], [7.347, 9.886, 1.452], [7.185, 3.345, 3.211], [9.171, 7.319, 3.976], [6.217, 10.22, 8.139], [10.023, 4.292, 8.052]], "O": [[5.382, 2.8, 7.59], [5.71, 2.882, 5.031], [6.959, 7.718, 2.845], [7.955, 0.942, 7.076], [0.394, 0.911, 3.275], [0.304, 8.219, 2.086], [0.374, 4.884, 10.133], [4.327, 0.789, 9.358], [2.939, 8.835, 4.705], [5.588, 8.069, 9.45], [6.728, 5.474, 4.162], [10.248, 10.03, 5.41], [1.573, 4.706, 7.002], [9.786, 10.117, 0.403], [8.453, 2.118, 1.483], [7.298, 3.712, 10.035], [3.716, 5.149, 5.731], [4.773, 7.672, 6.944], [2.856, 9.143, 10.289], [2.482, 6.192, 0.931], [2.666, 3.614, 0.107], [3.209, 2.56, 6.195], [9.497, 2.263, 9.532], [8.521, 9.837, 3.398], [4.914, 0.502, 6.191], [1.293, 6.323, 3.927], [7.143, 1.007, 9.951], [1.558, 3.77, 4.587], [1.602, 0.904, 9.605], [1.149, 4.217, 2.094], [10.273, 2.084, 6.798], [9.99, 7.148, 6.375], [5.162, 10.034, 2.538], [5.215, 5.611, 8.713], [6.158, 5.382, 1.665], [8.179, 3.61, 6.434], [1.696, 9.09, 7.762], [8.416, 8.755, 8.086], [2.997, 7.089, 8.732], [0.565, 7.981, 9.833], [3.117, 0.826, 1.266], [8.591, 7.862, 0.635], [8.679, 1.702, 4.631], [3.545, 1.315, 3.723], [4.608, 6.958, 3.395], [9.573, 4.895, 3.651], [5.406, 2.149, 1.842], [7.499, 7.725, 5.805], [8.102, 6.104, 7.892]], "Si": [[1.707, 4.831, 0.612], [3.006, 0.345, 10.134], [2.547, 4.054, 5.88], [10.074, 8.532, 0.652], [8.074, 2.31, 10.326], [8.722, 2.104, 6.25], [4.654, 7.135, 8.485], [4.355, 1.029, 2.388], [6.049, 6.359, 2.959], [4.859, 2.141, 6.192], [2.003, 8.322, 9.152], [8.534, 7.489, 7.068], [0.749, 4.802, 3.584], [9.576, 0.361, 4.151]]}}, "run_times": ["a learned potential's quench at 7 K/ps in LAMMPS, 4 melts to a run, 4 runs (399 to 404 atoms): 3,505 to 3,559 s each on 4 vCPUs (AMD EPYC).", "a learned potential's quench of 6 small cells in LAMMPS (77 atoms): 279 s on 4 vCPUs (Intel Xeon).", "r²SCAN relaxation, 6 runs (77 atoms): 48 to 97 s each on 16 vCPUs (Intel Xeon).", "r²SCAN single point, 6 runs (77 atoms): 17 to 27 s each on 16 vCPUs (Intel Xeon).", "HSE06 single point, 6 runs (77 atoms): 116 to 242 s each on 16 vCPUs (Intel Xeon)."]}